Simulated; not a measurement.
{"series": "Adsorption of chlorinating gases on Si(100)-(2×1), with one H on each dimer atom, beyond DFT", "what_changes": "the gas", "about": "These values are gathered from the members' own records, and the series may have further members that aren't given here. A pair of members is compared in the methods that have both. The methods disagree on it if two put it in opposite orders, each by more than any stated margin, and it's otherwise too close to tell if one is within that margin. Signs are counted likewise. A percentage is null where the mean size is within the margin. Agreement between methods doesn't show that they're right.", "quantities": [{"quantity": "adsorption energy, in eV", "methods_and_checks": ["Plane-wave PAW DFT, with one adsorbate in a periodic slab's cell. A learned potential proposed the poses, r²SCAN+rVV10 relaxed the best, and the other functionals took its lowest structure, which they relaxed again on metals and left as it was elsewhere, so another form may be lower in them. Each value is for the lowest structure found in which the adsorbate stays whole, counted from the clean slab and the free adsorbate, and is negative for binding. A member that reacted in every start, or in effect in its lowest structure, is missing. Reactions weren't searched for and no barrier was calculated, so a member with no remark on a lower product may be only metastable too. Members can also differ in their cell, as each one's coverage shows, and unlike surfaces in their slab's thickness and in how fully they're ended. The methods beyond DFT are single points on r²SCAN+rVV10's structures. The RPA takes the whole slab and PBEsol's orbitals, and rSE adds renormalised single excitations. A CCSD(T)-corrected value is RPA+rSE's on the slab, or failing that r²SCAN+rVV10's, plus CCSD(T)'s difference from it on a capped cluster."], "members": [{"member": "HCl", "note": "0.8 per nm²; no bond to the surface; in r²SCAN+rVV10 its class is unchecked against measurements; in CCSD(T) its class is unchecked against measurements", "CCSD(T)-corrected": -0.17, "RPA+rSE": -0.17, "RPA": -0.11, "r²SCAN+rVV10": -0.17, "rev-vdW-DF2": -0.17, "RPBE-D3": -0.16, "HSE06-D3": -0.22, "ωB97M-V": -0.19}, {"member": "BCl3", "note": "0.8 per nm²; no bond to the surface; in r²SCAN+rVV10 its class is unchecked against measurements; in CCSD(T) its class is unchecked against measurements", "CCSD(T)-corrected": -0.28, "RPA+rSE": -0.27, "RPA": -0.21, "r²SCAN+rVV10": -0.26, "rev-vdW-DF2": -0.26, "RPBE-D3": -0.25, "HSE06-D3": -0.36, "ωB97M-V": -0.33}], "agreement": {"margin": 0.05, "all methods": {"on_each_member's_sign": {"agree": 2, "disagree": 0}, "on_each_pair's_order": {"agree": 1, "disagree": 0}}, "RPA+rSE against CCSD(T)-corrected": {"on_each_member's_sign": {"agree": 2, "disagree": 0}, "on_each_pair's_order": {"agree": 1, "disagree": 0}, "mean_difference": 0.005, "mean_absolute_difference_as_percent_of_the_mean_size": 2.2, "mean_absolute_difference_in_changes_between_members_as_percent_of_their_mean_size": 9.1}, "RPA against CCSD(T)-corrected": {"on_each_member's_sign": {"agree": 2, "disagree": 0}, "on_each_pair's_order": {"agree": 1, "disagree": 0}, "mean_difference": 0.065, "mean_absolute_difference_as_percent_of_the_mean_size": 28.9, "mean_absolute_difference_in_changes_between_members_as_percent_of_their_mean_size": 9.1}, "r²SCAN+rVV10 against CCSD(T)-corrected": {"on_each_member's_sign": {"agree": 2, "disagree": 0}, "on_each_pair's_order": {"agree": 1, "disagree": 0}, "mean_difference": 0.01, "mean_absolute_difference_as_percent_of_the_mean_size": 4.4, "mean_absolute_difference_in_changes_between_members_as_percent_of_their_mean_size": 18.2}, "rev-vdW-DF2 against CCSD(T)-corrected": {"on_each_member's_sign": {"agree": 2, "disagree": 0}, "on_each_pair's_order": {"agree": 1, "disagree": 0}, "mean_difference": 0.01, "mean_absolute_difference_as_percent_of_the_mean_size": 4.4, "mean_absolute_difference_in_changes_between_members_as_percent_of_their_mean_size": 18.2}, "RPBE-D3 against CCSD(T)-corrected": {"on_each_member's_sign": {"agree": 2, "disagree": 0}, "on_each_pair's_order": {"agree": 1, "disagree": 0}, "mean_difference": 0.02, "mean_absolute_difference_as_percent_of_the_mean_size": 8.9, "mean_absolute_difference_in_changes_between_members_as_percent_of_their_mean_size": 18.2}, "HSE06-D3 against CCSD(T)-corrected": {"on_each_member's_sign": {"agree": 2, "disagree": 0}, "on_each_pair's_order": {"agree": 1, "disagree": 0}, "mean_difference": -0.065, "mean_absolute_difference_as_percent_of_the_mean_size": 28.9, "mean_absolute_difference_in_changes_between_members_as_percent_of_their_mean_size": 27.3}, "ωB97M-V against CCSD(T)-corrected": {"on_each_member's_sign": {"agree": 2, "disagree": 0}, "on_each_pair's_order": {"agree": 1, "disagree": 0}, "mean_difference": -0.035, "mean_absolute_difference_as_percent_of_the_mean_size": 15.6, "mean_absolute_difference_in_changes_between_members_as_percent_of_their_mean_size": 27.3}}}]}